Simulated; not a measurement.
{"what": "One Cl atom of 25 eV hits bare monoclinic HfO₂(-111), along the normal, as an ion from a plasma would", "aimed_at": "point 1 of an evenly scattered sequence", "series": "Other records change one of the energy, the projectile, the angle, the aim and the surface.", "method": "Born–Oppenheimer dynamics on r²SCAN forces from plane-wave PAW DFT in VASP, at a cutoff of 400 eV, with the PAW files O_GW_new, Hf_sv_GW and Cl_h, the Γ point, Gaussian smearing of 0.08 eV and no dipole correction. Our script moved the atoms by velocity Verlet, with a varying time step. The slab was relaxed in r²SCAN, to forces of 0.03 eV/Å, and starts at rest, with no thermal or zero-point motion. The Cl arrives as a neutral atom with 25 eV far from the surface, and stands for an ion that has been neutralised on its way in. It starts spin-polarised, and the total spin is free to change. The atoms at the slab's back are on weak springs, with friction and a mass of at least 16 daltons, so that they take up the shock as a deep solid would. Atoms over 4.6 Å to the side of the first contact have a weaker friction, which takes up what would have spread sideways, unless the projectile has touched them or they're off their sites. Spin-polarised states are tried as atoms come loose. They're also tried every 70 steps while a bond is broken. If a trial's state is lower, and the atom or group that gains the moment is loose, that gets the difference back as motion, having been pulled back by too high a state. Otherwise the difference is lost. Whatever comes clear of the slab is taken out of the cell, and its energy is corrected for the rest of its way by calculating it and the slab apart. The run ends 60 fs after the last atom had 1 eV or was on its way out, or at a limit of time or steps. It goes on for up to 510 fs after the hardest collision while a halogen, or a projectile heavier than He, is driven in and most of the energy is potential, since it may then rebound. If a bond has changed, an atom other than H is over 2 Å from its place, or the slab has gained or lost an atom, it's then relaxed with its back held, which is a sudden quench.", "surface": "The slab was cut from the bulk crystal, with 3 trilayers, of which the lowest is held. Its back is bare and relaxed. For this impact it was thickened by 3.2 Å of its crystal. The cell is Hf₄₈O₉₆, over 131 Å², and 12.0 Å thick. Here only 27 atoms count as its back, and the rest are free.", "known_errors": "This is one trajectory, and no yield or mean. The first collision changes smoothly with the aim and the energy, but what leaves and what damage stays can change wholly with a shift of a few tenths of an Å, as a real surface's vibrations would bring. The surface is undamaged, where one under a plasma is soon disordered. The electrons stay in their ground state, so an ion's neutralisation energy and any heating of the electrons are left out. Along the part of its path that lies no more than 1 Å outside the slab, Lindhard and Scharff's formula puts the projectile's loss to them at 1.7 eV (7% of its energy), which is only a rough guide for so slow an atom, and ignores the slab's gap, which should lessen it. The usual cells' sizes and frictions were tested with the learned potential NEP89 and a ZBL repulsion, on 780 impacts of Ar at 25 to 75 eV on 13 surfaces, against cells of about 800 to 1,500 atoms, which for the amorphous ones were wider but no deeper. The projectile's fate was the same in 97%, and the energy that it kept differed by a mean 0.4% of the impact's. Where either cell lost an atom off its top, both lost as many in about 70%. The counts of broken bonds differed by 28% of their mean. This sort of impact hasn't been checked against measurements.", "depths": "Depths count down from the host's top, which is the highest atom of its own elements in the slab at rest, outside any loose molecule, and are negative above that. Bonds are judged by distance.", "first_atoms_near_the_line_of_flight_in_r²SCAN": [{"atom": "O", "depth_Å": 1.17, "off_the_line_by_Å": 0.8, "bonded_to": "3 Hf", "its_shortest_bond_Å": 2.07, "Bader_charge_e": -1.32}, {"atom": "Hf", "depth_Å": 1.18, "off_the_line_by_Å": 1.59, "bonded_to": "6 O", "its_shortest_bond_Å": 2.0, "Bader_charge_e": 2.62}, {"atom": "O", "depth_Å": 3.14, "off_the_line_by_Å": 1.78, "bonded_to": "3 Hf", "its_shortest_bond_Å": 2.0, "Bader_charge_e": -1.28}, {"atom": "O", "depth_Å": 5.07, "off_the_line_by_Å": 0.73, "bonded_to": "4 Hf", "its_shortest_bond_Å": 2.14, "Bader_charge_e": -1.36}], "outcome_in_r²SCAN": "The Cl stays, and once relaxed lies 0.3 Å above the host's top, bonded to 3 Hf (2.57 to 2.88 Å). Nothing leaves within 243 fs. Once relaxed, atoms of the slab that have moved by over 1 Å: 2 O (the deepest began 1.2 Å beneath the host's top), of which 1 took a like atom's place. The furthest move is 2.70 Å. Bonds between its remaining atoms that are broken: 3 Hf–O. New ones: 2 Hf–O (2.21 to 2.22 Å).", "the_trajectory_in_r²SCAN": {"fs": 243, "steps": 143, "the_projectile's_greatest_depth_Å": 0.94, "its_closest_approaches_Å": {"Hf": 1.8, "O": 1.48}, "greatest_kinetic_energy_of_one_of_the_slab's_atoms_eV": {"O": {"in_the_trajectory": 8.44, "from_a_head-on_collision_of_two_free_atoms": 21.43}, "Hf": {"in_the_trajectory": 3.09, "from_a_head-on_collision_of_two_free_atoms": 13.82}}, "where_the_energy_is_at_the_end_eV": {"the_motion_of_all_that_left": 0.0, "the_motion_of_all_that_stayed": 11.52, "potential_energy": 9.36, "taken_up_by_friction": 4.26, "lost_by_the_total's_error": -0.13}, "some_steps": {"columns": ["fs", "the projectile's depth, Å", "its kinetic energy, eV", "its nearest atom, Å", "the slab's kinetic energy, eV", "the potential energy, eV"], "rows": [[0.8, -2.91, 25.16, "O 3.71", 0.0, -0.16], [6.1, -2.28, 25.34, "O 3.23", 0.0, -0.35], [11.5, -1.65, 25.55, "O 2.82", 0.02, -0.59], [16.8, -1.02, 25.09, "O 2.34", 0.07, -0.18], [22.3, -0.39, 21.94, "O 1.81", 0.26, 2.77], [28.8, 0.22, 11.09, "O 1.49", 2.84, 11.06], [31.2, 0.39, 7.26, "O 1.50", 5.12, 12.62], [40.4, 0.76, 4.49, "O 1.97", 12.28, 8.19], [90.2, 0.63, 0.8, "Hf 2.33", 10.57, 13.35], [116.6, 0.08, 1.21, "Hf 2.47", 9.07, 14.0], [140.2, -0.49, 1.22, "Hf 2.64", 9.77, 12.83], [203.8, -1.06, 0.51, "Hf 2.59", 9.73, 11.97]]}}, "the_hardest_collision": {"about": "The step with the greatest force on the projectile, before anything had left. Its potential energy counts from the slab at rest and the projectile far away, and is a single point in each method on r²SCAN's structures.", "fs": 31.2, "depth_Å": 0.39, "nearest_atom": "O", "distance_Å": 1.5, "r²SCAN_force_eV_per_Å": 28.6, "the_projectile's_kinetic_energy_eV": 7.26, "potential_energy_eV": {"r²SCAN": 12.62, "r²SCAN+rVV10": 12.38, "PBEsol": 11.6, "RPBE": 13.47}, "the_methods'_spread": "1.87 eV, which is 7% of the impact's energy"}, "afterwards": {"about": "The slab was relaxed in r²SCAN to forces of 0.07 eV/Å, which can leave a few tenths of an eV of strain. The lasting energy is that of this slab over the untouched slab's and the free projectile's. The other methods' are single points on r²SCAN's structures.", "lasting_energy_eV (negative is downhill)": {"r²SCAN": -0.08, "r²SCAN+rVV10": -0.21, "PBEsol": -0.23, "RPBE": 0.22}, "methods_on_its_sign": "they disagree", "starting_places_with_no_like_atom_within_1_Å": "1 O", "net_moment_before_and_after_μB": [0.0, 1.0], "the_projectile's_place": "0.86 -0.67 0.30", "the_furthest_moves_of_over_1_Å": ["O from 0.72 -0.34 -1.17 to -1.66 0.87 -0.78", "O from -1.90 1.15 -0.56 to -2.66 2.37 0.34"]}, "starting_structure": {"about": "36 atoms at and beneath the first contact, relaxed in r²SCAN. All places are in Cartesian Å, with x and y from the aim, and z from the host's top. The line of flight crosses x = y = 0 at z = 2.00.", "cell": [[11.87, 0.0, 0.0], [-4.945, 11.033, 0.0], [0.0, 0.0, 26.0]], "r²SCAN_gap_on_these_k-points_eV": 4.42, "atoms": ["O 0.83 2.14 0.00", "O 0.17 -5.21 0.00", "O -2.49 -2.45 -0.44", "O 3.78 1.22 -0.44", "O -1.83 4.90 -0.44", "O -1.90 1.15 -0.56", "O 3.71 -2.53 -0.56", "Hf -0.69 3.01 -0.90", "Hf -1.35 -4.34 -0.90", "Hf 4.92 -0.66 -0.90", "O -0.06 -2.66 -0.96", "O 0.60 4.69 -0.96", "O 0.72 -0.34 -1.17", "Hf -1.30 -0.92 -1.18", "Hf 1.92 1.33 -1.43", "Hf -4.34 -2.35 -1.43", "Hf 1.85 -2.13 -1.48", "Hf -3.76 1.55 -1.48", "O -3.33 -0.46 -1.97", "O 2.93 3.22 -1.97", "O 2.27 -4.14 -1.97", "O 3.08 -0.56 -2.18", "O -2.53 3.12 -2.18", "O 0.24 2.26 -2.50", "O -1.24 -1.28 -3.14", "O 1.46 -2.20 -3.54", "O -4.14 1.48 -3.54", "O 2.26 1.37 -3.76", "Hf -2.99 -0.39 -4.08", "O -1.72 1.22 -4.22", "Hf 2.77 -0.61 -4.30", "Hf 0.22 1.81 -4.49", "O -0.90 3.64 -4.62", "Hf -0.30 -2.14 -4.77", "O 0.70 -0.19 -5.07", "O -1.97 -1.20 -5.65"]}, "run_times": ["r²SCAN relaxation in VASP (144 atoms): 2,528 s on 32 vCPUs (Intel Xeon).", "single points of a free atom or molecule in VASP, in several spin states (r²SCAN) (1 atoms): 28 s on 16 vCPUs (AMD EPYC).", "a leg of a r²SCAN trajectory in VASP, 4 runs (145 atoms): 5,668 to 7,532 s each on 32 vCPUs (AMD EPYC, Intel Xeon).", "single points in VASP (r²SCAN, r²SCAN+rVV10, PBEsol, RPBE), 3 runs (144 to 145 atoms): 719 to 1,058 s each on 32 vCPUs (AMD EPYC, Intel Xeon).", "single points of a free atom or molecule in VASP, in several spin states (r²SCAN, r²SCAN+rVV10, PBEsol, RPBE) (1 atoms): 68 s on 16 vCPUs (AMD EPYC).", "r²SCAN relaxation in VASP, after an impact (145 atoms): 3,669 s on 32 vCPUs (AMD EPYC).", "r²SCAN single point in VASP, with Bader's charges by critic2 (144 atoms): 340 s on 32 vCPUs (Intel Xeon)."]}